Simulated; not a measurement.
{"step": "BCl* → B* + Cl*", "face": "Ir(111)", "method": "r²SCAN+rVV10 single points in two plane-wave PAW programs, our DFT code and VASP 6.6.1 (at 600 eV, mostly on its GW or hard potentials, with real-space projectors and from a rough start in RPBE), on a saddle and the minima on its two sides, as rev-vdW-DF2 made them from a learned potential's path. They share the slab of 96 atoms, the k-mesh and the smearing. Both values are without spin, so that they can be compared. rev-vdW-DF2 found no moment at the saddle, though r²SCAN may have a lower, magnetic state. The minima needn't be the lowest states of the reactants and products, and a star marks what is adsorbed. This tests the programs, and says nothing of the functional's own error.", "bonded": {"before": "B to 3 Ir", "top": "B to 3 Ir; Cl to 1 Ir", "after": "B to 3 Ir; Cl to 3 Ir"}, "top_above_the_minimum_before_it_eV": {"our DFT code": 1.2, "VASP": 1.204, "difference": "0.004 eV, 0.3% of their mean size"}, "top_above_the_minimum_after_it_eV": {"our DFT code": 0.495, "VASP": 0.492, "difference": "0.003 eV, 0.6% of their mean size"}, "run_times": ["r²SCAN+rVV10 single point on a slab in our DFT code, with a search for lower electronic states, 3 runs (98 atoms): 213 to 335 s each on 16 vCPUs (AMD EPYC)."]}